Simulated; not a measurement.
{"formula": "AcMo2O7F", "space_group": "P2/c", "property": "Bader charges", "method": {"name": "r²SCAN, with Bader's analysis of the density", "program": "our DFT code", "known_error": "In our tests on over 100 crystals, our DFT code's and VASP's mean charges of an element differed by 0.01 e in the median, and by about 0.3 e at most, in perchlorates, where our DFT code's match a calculation with all the electrons."}, "notes": ["Sites are numbered by element in the order of the structure's list, and are given only where an element's atoms differ by 0.05 e or more.", "A Bader charge is not an oxidation state: in a salt it's usually smaller, and in an alloy it also counts how the atoms share the space.", "Our own script averages the atoms' charges, and gives any maximum of the density on a bond between two like atoms of a non-metal or metalloid to those atoms.", "The values leave out spin–orbit coupling.", "The remaining notes are on the crystal's structure and ground state.", "In a wide-gap oxide of Ti, V, Nb, Ta, Mo or W, the gap in r²SCAN is typically 0 to 15% below the measured edge of absorption, by our tests."], "structure": {"cell": {"a": 4.738, "b": 7.115, "c": 11.497, "beta": 90.94}, "sites": [["Ac", "2e", 0, 0.1755, 0.25], ["Mo", "4g", 0.1076, 0.3547, 0.5976], ["O", "2e", 0, 0.5521, 0.25], ["O", "4g", 0.0061, 0.3621, 0.4384], ["O", "4g", 0.0202, 0.1208, 0.6242], ["O", "4g", 0.465, 0.3635, 0.6021], ["F", "2f", 0.5, 0.1812, 0.25]], "relaxed_in": "r²SCAN", "starting_structure": "a guess, made by putting other elements into another crystal's structure, and relaxing or resizing it with learned potentials"}, "values": {"mean_charges_e": {"Ac": 2.47, "Mo": 2.78, "O": -1.03, "F": -0.82}, "charges_of_unlike_sites_e": {"O1": -1.17, "O2": -1.17, "O3": -1.0, "O4": -0.85}, "mean_basin_volumes_Å3": {"Ac": 22.5, "Mo": 9.9, "O": 17.0, "F": 19.2}}, "ground_state": {"method": "r²SCAN", "program": "our DFT code", "energy_above_hull_meV_per_atom": 45, "magnetic_order": "none"}, "notes_on_the_results": {"notes": ["The basins leave out 7% of the cell, where the density is under 0.001 electrons per bohr³."]}, "run_times": {"this_property": ["Our DFT code, r²SCAN single point with Bader charges (22 atoms, 96 k-points): 12 s on 16 vCPUs (AMD EPYC)."]}}